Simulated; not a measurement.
{"property": "segregation of a dopant, solute or vacancy to a planar fault", "host": "Cu", "host_structure": "fcc", "fault": "top of the slip by 1/2[1 -1 0] on (1 1 0)", "guest": "Sc on a site of Cu", "series": ["Guests on sites of Cu at the top of the slip by 1/2[1 -1 0] on (1 1 0) in fcc Cu"], "definition": "A segregation energy is that of the cell with the guest at a site, less that with it at the reference, 10.8 Å from the fault's middle. A negative one means that the fault binds the guest. The crystal has slipped by 0.50 of the vector, where its energy is highest, so a negative one lowers the barrier to slip.", "method": "r²SCAN, with plane waves and PAW, in a fixed periodic cell of 136 sites, in which the faults lie 22 Å apart and the guest 8.8 Å from its images. The learned potential PET-MAD, which knows no charge, relaxed 15 starts, with the guest or its neighbours pushed off each site. r²SCAN relaxed every atom, from each ideal site, keeping each start's symmetry, with each atomic plane's centre held sideways. The plane waves faded out smoothly about a cutoff of 450 eV, with Gaussian smearing of 0.2 eV, and energies are taken to zero width. It was relaxed on 4×4×1 k-points, and its energy is on 7×7×2. The DFT code's search for lower electronic states ran on each final structure, on the coarser mesh, and included magnetic ones. PBEsol and RPBE repeated the main sites as single points on r²SCAN's structures, at 360 and 360 eV. The structures were scaled by 0.997 for PBEsol and 1.027 for RPBE, which brings the pure host to that functional's own volume. There is no spin–orbit coupling, and no vibration or temperature. Neighbours are listed out to 3.08 Å, or to 1.22 times the nearest one's distance if that is more.", "known_errors": "These segregation energies haven't been checked against measurements. Wider or longer cells, or denser k-meshes, moved the energies of ten substitutional solutes in nonmagnetic elemental metals by 0.005 eV (5%) on average, and at most by 0.02. Larger cells weren't tried in compounds. A search with three times the starts and no symmetry changed one of 13 cases drawn at random, none of them an interstitial, by over 0.01 eV. That was Ni in TiN, by 0.06, which can leave its site in several directions. A metal's expansion is an estimate, corrected by the finer mesh's stress and a guessed stiffness, and can differ by 0.05 Å from its relaxed structure's.", "doubts": ["Some of these results are doubtful; see the notes after them."], "segregation_energy_on_the_site_nearest_the_fault's_middle_eV": {"r2SCAN": -0.275, "PBEsol": -0.255, "RPBE": -0.226}, "agreement": "The methods agree on the sign. They span 0.049, or 19% of their mean size.", "sites": [{"height_ang": -0.75, "segregation_energy_eV": {"r2SCAN": -0.275, "PBEsol": -0.255, "RPBE": -0.226}, "r2SCAN": {"without_the_guest": {"neighbours_ang": "2 Cu at 2.328, 1 Cu at 2.465, 4 Cu at 2.476, 2 Cu at 2.528, 2 Cu at 2.932", "bader_charge_e": -0.02}, "neighbours_ang": "1 Cu at 2.459, 1 Cu at 2.464, 4 Cu at 2.651, 2 Cu at 2.681, 1 Cu at 2.709, 2 Cu at 2.849", "move_off_the_site_ang": 0.21, "bader_charge_e": 1.55, "segregation_on_the_coarser_mesh_eV": -0.308}}, {"height_ang": -1.9, "segregation_energy_eV": {"r2SCAN": -0.211, "PBEsol": -0.209, "RPBE": -0.191}, "r2SCAN": {"without_the_guest": {"neighbours_ang": "4 Cu at 2.476, 2 Cu at 2.528, 4 Cu at 2.551, 1 Cu at 2.557, 2 Cu at 2.932", "bader_charge_e": 0.01}, "neighbours_ang": "4 Cu at 2.602, 2 Cu at 2.612, 2 Cu at 2.657, 2 Cu at 2.663, 1 Cu at 2.719, 2 Cu at 2.848", "move_off_the_site_ang": 0.11, "bader_charge_e": 1.54, "segregation_on_the_coarser_mesh_eV": -0.229}}, {"height_ang": -3.21, "segregation_energy_eV": {"r2SCAN": -0.027}, "r2SCAN": {"without_the_guest": {"neighbours_ang": "1 Cu at 2.465, 1 Cu at 2.514, 4 Cu at 2.520, 2 Cu at 2.528, 4 Cu at 2.551", "bader_charge_e": 0.0}, "neighbours_ang": "1 Cu at 2.571, 2 Cu at 2.604, 4 Cu at 2.618, 5 Cu at 2.626", "move_off_the_site_ang": 0.03, "bader_charge_e": 1.52, "segregation_on_the_coarser_mesh_eV": -0.03}}, {"height_ang": -9.52, "segregation_energy_eV": {"r2SCAN": -0.027}, "r2SCAN": {"without_the_guest": {"neighbours_ang": "12 Cu at 2.529", "bader_charge_e": 0.0}, "neighbours_ang": "2 Cu at 2.604, 8 Cu at 2.614, 2 Cu at 2.623", "move_off_the_site_ang": 0.0, "bader_charge_e": 1.51, "segregation_on_the_coarser_mesh_eV": -0.054}}, {"height_ang": 10.78, "role": "the reference", "stands_at_eV": 0.0, "r2SCAN": {"without_the_guest": {"neighbours_ang": "12 Cu at 2.529", "bader_charge_e": 0.0}, "neighbours_ang": "2 Cu at 2.604, 8 Cu at 2.614, 2 Cu at 2.624", "move_off_the_site_ang": 0.0, "bader_charge_e": 1.51}}], "relaxation_volume_at_the_reference_from_the_cell's_pressure_r2SCAN_ang3": 9.2, "clean_fault_r2SCAN": {"energy_mJ_per_m2": 772, "expansion_along_the_normal_ang": 0.07, "volume_for_each_site_ang3": 11.47}, "perfect_crystal_r2SCAN": {"space_group": "Fm-3m (225)", "unstrained_cell_to_which_the_indices_refer": {"a_ang": 3.576, "b_ang": 3.576, "c_ang": 3.576, "alpha": 90.0, "beta": 90.0, "gamma": 90.0}, "bulk_modulus_at_fixed_shape_and_sites_GPa": 162}, "structures_r2SCAN": {"about": "The atoms are those nearest the guest, in Å from it, with z along the fault's normal.", "cell_ang": [[5.057, -7.151, 0.0], [5.057, 7.151, 0.0], [0.0, -1.788, 21.56]], "at_a_height_of_-0.75_ang": ["Sc 0.000 0.000 0.000", "Cu 0.000 1.919 1.538", "Cu 0.000 -1.926 1.537", "Cu 1.319 1.791 -1.441", "Cu -1.319 1.791 -1.441", "Cu -1.317 -1.795 -1.443", "Cu 1.317 -1.795 -1.443", "Cu 2.666 -0.004 -0.276", "Cu -2.666 -0.004 -0.276", "Cu 0.000 -0.004 -2.709", "Cu 1.244 -0.004 2.563", "Cu -1.244 -0.004 2.563", "Cu 2.430 1.747 1.265", "Cu -2.430 1.747 1.265", "Cu -2.430 -1.753 1.266", "Cu 2.430 -1.753 1.266", "Cu 0.000 3.456 -0.217", "Cu 0.000 -3.462 -0.221", "Cu 2.539 -0.003 -2.708", "Cu -2.539 -0.003 -2.708", "Cu 0.000 1.808 3.887", "Cu 0.000 -1.813 3.886", "Cu 2.529 3.573 -0.196", "Cu -2.529 3.573 -0.196", "Cu 0.000 3.548 -2.702", "Cu 3.824 1.834 -1.378", "Cu -3.824 1.834 -1.378", "Cu 0.000 -3.554 -2.705", "Cu 3.791 -0.002 2.394", "Cu -3.791 -0.002 2.394"], "at_the_reference": ["Sc 0.000 0.000 0.000", "Cu 2.604 0.000 0.000", "Cu -2.604 0.000 0.000", "Cu 1.307 -1.843 1.314", "Cu 1.307 1.843 -1.314", "Cu -1.307 -1.843 1.314", "Cu -1.307 1.843 -1.314", "Cu 1.306 -1.842 -1.318", "Cu 1.306 1.842 1.318", "Cu -1.306 -1.842 -1.318", "Cu -1.306 1.842 1.318", "Cu 0.000 0.001 -2.624", "Cu 0.000 -0.001 2.624", "Cu 0.000 3.542 0.002", "Cu 0.000 -3.542 -0.002", "Cu 2.517 0.001 -2.528", "Cu 2.517 -0.001 2.528", "Cu -2.517 0.001 -2.528", "Cu -2.517 -0.001 2.528", "Cu -2.528 -3.576 0.000", "Cu -2.528 3.576 0.000", "Cu 3.806 -1.803 1.273", "Cu 3.806 1.803 -1.273", "Cu -3.806 -1.803 1.273", "Cu -3.806 1.803 -1.273", "Cu 0.000 -3.583 2.555", "Cu 0.000 3.583 -2.555", "Cu 0.000 3.584 2.558", "Cu 0.000 -3.584 -2.558", "Cu 1.259 -1.787 3.833"]}, "notes_on_the_results": {"doubts": ["The two farthest sites differ by 0.027 eV, or 10% of the largest energy near the fault, so the reference is that uncertain."]}, "run_times": ["r²SCAN relaxation of the perfect crystal, in the DFT code (1 atoms): 12 s on 8 vCPUs (AMD EPYC).", "r²SCAN single points of the perfect crystal, in the DFT code (17 atoms): 338 s on 8 vCPUs (AMD EPYC).", "r²SCAN relaxations and single points along a slip, in the DFT code (17 atoms): 1,095 s on 16 vCPUs (AMD EPYC).", "a search of a guest's sites and forms on the learned potential PET-MAD (136 atoms): 54 s on 16 vCPUs (AMD EPYC).", "r²SCAN runs of the wide cell without a guest, in the DFT code, 2 runs (136 atoms): 239 to 1,100 s each on 16 vCPUs (AMD EPYC 9755, Intel Xeon).", "r²SCAN relaxation and single point of a guest at one site, in the DFT code, 5 runs (136 atoms): 1,038 to 2,065 s each on 16 vCPUs (AMD EPYC, AMD EPYC 9R45, Intel Xeon, Intel Xeon 6975P-C).", "PBEsol search for the perfect crystal's volume, in the DFT code (1 atoms): 4 s on 8 vCPUs (AMD EPYC).", "PBEsol single points on r²SCAN's structures, in the DFT code, 3 runs (136 atoms): 452 to 1,019 s each on 16 vCPUs (Intel Xeon, Intel Xeon 6975P-C).", "RPBE search for the perfect crystal's volume, in the DFT code (1 atoms): 6 s on 8 vCPUs (AMD EPYC).", "RPBE single points on r²SCAN's structures, in the DFT code, 3 runs (136 atoms): 670 to 1,462 s each on 16 vCPUs (AMD EPYC 9755, Intel Xeon 6975P-C)."]}